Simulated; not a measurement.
{"material": "Fm-3m Rb₂Se(111) on I4/mcm Ba₃SiO₅(110)", "family": "junctions of semiconductors and insulators", "design": {"substrate": "Ba3SiO5", "film": "Rb2Se", "fit": 1}, "method": "One abrupt interface between two stoichiometric slabs in vacuum, at 0 K, with the film strained to the substrate. Indices are on the axes of each space group's standard setting. Each crystal was relaxed beforehand in r²SCAN+rVV10 in VASP. The learned potential PET-MAD ranked its faces and endings, and with D3 chose the arrangement, and but for magnetic metals and some other magnets set the film's thinning and inner displacements and each slab's far face, which DFT holds as they are. r²SCAN+rVV10 in our DFT code (PAW, 480 eV, dipole correction) relaxed up to 6 Å on each side of the interface, and the same atoms of each slab alone, for up to three pairs of endings. The values are those of the pair with the highest work of separation less the cost of its two cuts, which is the potential's less what the bare slabs gain in DFT. Band edges are those of the unstrained bulk crystals in HSE06, plus any spin–orbit shift from r²SCAN in VASP, lined up by the atoms' potentials in each slab's middle, and followed to the interface along any field there.", "check_against_measurements": {"summary": "The valence offsets were compared with published measurements on 103 pairs, whatever face was measured, and the conduction offsets on 40, many of them derived from measured gaps. They were 0.91 and 0.93 eV off (root mean square). Half of the valence offsets were within 0.38 eV, but 19 missed by over 1 eV, and the worst by 3.9 eV. Sorted afterwards, those with a face that is said to be made neutral by a partly filled plane, or with a warning of a field, did no better than predicting no change, and those with a gap of over 6 eV were about 1.2 eV off. The work and the dipole are unchecked. About a fifth of the library was added after this comparison: most of its magnets, ordered alloys and semimetals, every crystal of over 24 atoms, and those with Pr, Nd or a noble gas.", "properties": {"valence offset": {"bar": "missed, with a mean error in a change of 0.92 eV, against a bar of 0.35 and 1.76 for predicting no change", "least_change_taken_as_resolved": "0.95 eV"}, "conduction offset": {"bar": "missed, with a mean error in a change of 0.70 eV, against a bar of 0.35 and 1.42 for predicting no change", "least_change_taken_as_resolved": "0.95 eV"}}}, "known_limit": "Our DFT code often warns that a k-mesh, which is shifted off Γ, lacks the crystal's symmetry. For 107 bulk crystals with that warning, the HSE06 gaps were within 0.1 eV of VASP's. Its effect on the slabs is untested.", "warnings": ["Nothing tests how far the two crystals would react in time, or whether this interface could be grown. Other faces, endings or oxygen contents can give very different values."], "caution": "Some of these results are doubtful; see the notes after them.", "substrate": {"formula": "Ba3SiO5", "space_group": "I4/mcm", "lattice_lengths_A": [7.252, 7.252, 11.241], "face": "(110)", "cells_in_the_ending": 1, "outer_planes_before_relaxing": "Ba, O₂ at 0.6 Å, Ba₂Si₂O₄ at 1.9 Å", "on_the_relaxed_bare_face": "each element's outermost atom lies at a depth of 0.0 Å for Ba, 0.4 Å for O and 1.6 Å for Si", "hse06_gap_eV": 4.94, "r2scan_rvv10_gap_without_spin_orbit_coupling_eV": 3.93, "spin_orbit_coupling_included": true, "bare_ionisation_energy_eV": 4.41, "bare_electron_affinity_eV": -0.53}, "film": {"formula": "Rb2Se", "space_group": "Fm-3m", "lattice_lengths_A": [7.993, 7.993, 7.993], "face": "(111)", "cells_in_the_ending": 1, "outer_planes_before_relaxing": "Rb, Se at 1.2 Å, Rb at 2.3 Å", "on_the_relaxed_bare_face": "each element's outermost atom lies at a depth of 0.0 Å for Rb and 1.1 Å for Se", "note": "The lattice lengths are the unstrained crystal's, and the bare levels the strained film's.", "hse06_gap_eV": 2.63, "r2scan_rvv10_gap_without_spin_orbit_coupling_eV": 2.12, "spin_orbit_coupling_included": true, "bare_ionisation_energy_eV": 3.51, "bare_electron_affinity_eV": 0.88}, "fit": "4 cells of Rb₂Se(111) on 2 of Ba₃SiO₅(110), with [1-21] along [1-10], in 115.3 Å² and 192 atoms; the film is strained by +4.8% and −0.5% in the plane and −1.9% along its normal", "values": {"valence_offset_eV": 0.37, "conduction_offset_eV": -1.94, "work_of_separation_J_per_m2": 0.75, "shortest_distance_across_A": 2.53, "interface_dipole_eV": -0.54, "alignment": "straddling (type I), with the lower conduction edge in Rb₂Se and the higher valence edge in Rb₂Se"}, "standard_errors": {"work_of_separation_J_per_m2": 0.02, "valence_offset_eV": 0.01, "conduction_offset_eV": 0.01, "interface_dipole_eV": 0.09, "shortest_distance_across_A": 0.09}, "definitions": {"valence_offset_eV": "The film's valence edge less the substrate's.", "conduction_offset_eV": "The film's conduction edge less the substrate's.", "work_of_separation_J_per_m2": "The energy to part the interface into two relaxed slabs, with the film still strained.", "shortest_distance_across_A": "The shortest distance between an atom of the substrate and one of the film.", "interface_dipole_eV": "How far joining raises the film's levels against the substrate's, from where a common vacuum level puts them.", "standard_errors": "Rough allowances for tied endings, a field in a slab, charge in r²SCAN's bands or a semimetal's gap on the k-mesh. They aren't statistical, and leave out the method's own error."}, "search": ["the learned potential PET-MAD, with D3's dispersion, relaxed 32 placings of 3 pairs of endings, and has a work of separation of 0.79 J/m² for this one", "Ba₃SiO₅ ends, before relaxing and in one cell of its face, in Ba, O₂ at 0.6 Å, Ba₂Si₂O₄ at 1.9 Å", "Rb₂Se ends, before relaxing and in one cell of its face, in Rb, Se at 1.2 Å, Rb at 2.3 Å"], "other_endings": ["in the same DFT with Ba₃SiO₅ ending in BaO, Ba at 0.7 Å, O₂ at 1.3 Å, Ba₂Si₂O₄ at 2.6 Å (the cut goes through a plane of Ba₂O₂, and leaves it partly filled, with BaO), which ranks 0.00 J/m² behind: valence offset +0.35 eV, conduction offset −1.95 eV, dipole −0.36 eV and work of separation 0.70 J/m², with a bare ionisation energy of 4.22 eV for Ba₃SiO₅ and Rb–O nearest across (its joined cell's furthest atom, of Rb, moved 2.18 Å; less sure, for a rearranged joined cell and a slab that may have changed form)", "in the same DFT with Ba₃SiO₅ ending in Ba₂O₂, Ba at 0.7 Å, O₂ at 1.3 Å, Ba₂Si₂O₄ at 2.6 Å, which ranks 0.03 J/m² behind: valence offset +0.42 eV, conduction offset −1.89 eV, dipole −0.69 eV and work of separation 0.70 J/m², with a bare ionisation energy of 4.61 eV for Ba₃SiO₅ and Rb–O nearest across (its joined cell's furthest atom, of Rb, moved 1.99 Å; less sure, for a rearranged joined cell)", "another pair of endings ties with the first, in this ranking or in the potential's alone, so its values could have come first"], "bonding": "shortest distance across 2.53 Å (Rb–O, the film's atom first); contacts within 1.17 times their covalent radii and 0.7 Å of both atoms' shortest: Rb–O 8.7 per nm² at 2.53–2.96 Å, Se–Ba 3.5 per nm² at 3.31–3.35 Å, Rb–Si 1.7 per nm² at 3.40–3.41 Å, Rb–Ba 1.7 per nm² at 3.96 Å", "structure": {"cell_A": [[6.912, 7.576, 0.0], [-8.304, 7.576, 0.0], [0.0, 0.0, 50.4]], "symbols": "Ba Ba O O Ba O O Ba Ba Si Si O O O O O O Ba Ba Ba O O Ba O O Ba Ba Si Si O O O O O O Ba Ba Ba O O Ba O O Ba Ba Si Si O O O O O O Ba Ba Ba O O Ba O O Ba Ba Si Si O O O O O O Ba Ba Ba O O Ba O O Ba Ba Si Si O O O O O O Ba Ba Ba O O Ba O O Ba Ba Si Si O O O O O O Ba Ba Ba O O Ba O O Ba Ba Si Si O O O O O O Ba Ba Ba O O Ba O O Ba Ba Si Si O O O O O O Ba Rb Se Rb Rb Se Rb Rb Se Rb Rb Se Rb Rb Se Rb Rb Se Rb Rb Se Rb Rb Se Rb Rb Se Rb Rb Se Rb Rb Se Rb Rb Se Rb Rb Se Rb Rb Se Rb Rb Se Rb Rb Se Rb", "substrate_atoms": 144, "positions_from_the_learned_potential_A": [[-2.77, 9.47, 6.95], [1.38, 5.68, 6.95], [-8.14, 7.74, 6.79], [-5.01, 11.18, 6.79], [-6.58, 9.47, 7.48], [3.54, 7.18, 7.78], [-1.49, 11.76, 7.78], [-1.9, 14.6, 9.17], [-4.34, 11.92, 9.17], [-0.29, 3.73, 9.27], [-4.56, 7.63, 9.27], [-4.36, 9.25, 9.38], [-1.18, 9.68, 9.38], [1.45, 7.28, 9.38], [1.31, 4.08, 9.38], [-1.82, 12.07, 10.44], [3.88, 6.86, 10.44], [1.73, 1.89, 11.16], [1.38, 5.68, 11.83], [-2.77, 9.47, 11.83], [3.46, 3.79, 11.83], [0.0, 0.0, 11.83], [5.18, 5.68, 12.52], [0.38, 3.13, 13.08], [-5.23, 8.24, 13.08], [2.98, 3.27, 14.39], [-7.83, 8.09, 14.39], [-4.5, 7.58, 14.39], [-0.35, 3.79, 14.39], [-0.19, 5.42, 14.39], [2.95, 5.94, 14.39], [-2.66, 11.06, 14.39], [-2.89, 7.88, 14.39], [-5.23, 8.24, 15.7], [0.38, 3.13, 15.7], [5.18, 5.68, 16.25], [-2.77, 9.47, 16.95], [1.38, 5.68, 16.95], [0.0, 0.0, 16.95], [3.46, 3.79, 16.95], [1.73, 1.89, 17.65], [3.83, 6.91, 18.2], [-1.77, 12.03, 18.2], [6.44, 7.06, 19.52], [3.93, 4.3, 19.52], [-0.35, 3.79, 19.52], [-4.5, 7.58, 19.52], [-4.34, 9.21, 19.52], [-1.2, 9.73, 19.52], [1.5, 7.27, 19.52], [1.26, 4.1, 19.52], [-1.77, 12.03, 20.83], [3.83, 6.91, 20.83], [1.71, 1.92, 21.41], [1.39, 5.65, 22.15], [-2.77, 9.48, 22.06], [3.35, 3.8, 22.15], [-8.25, 7.61, 22.16], [5.16, 5.7, 22.79], [0.24, 3.15, 23.44], [-5.07, 8.29, 23.24], [-5.24, 10.69, 24.75], [0.48, 0.54, 24.68], [3.18, 7.53, 24.78], [-0.4, 3.87, 24.79], [-0.16, 5.5, 24.73], [3.22, 5.87, 24.82], [-2.71, 11.07, 24.42], [-2.84, 7.7, 24.72], [-5.31, 8.14, 25.8], [0.31, 3.15, 26.06], [-3.0, 13.12, 26.57], [4.84, 9.47, 6.95], [0.69, 13.26, 6.95], [-0.53, 7.74, 6.79], [2.6, 11.18, 6.79], [1.03, 9.47, 7.48], [-4.07, 7.18, 7.78], [-0.79, 4.18, 7.78], [-1.2, 7.02, 9.17], [-3.65, 4.34, 9.17], [-0.99, 11.31, 9.27], [3.05, 7.63, 9.27], [3.25, 9.25, 9.38], [-0.48, 2.11, 9.38], [-6.16, 7.28, 9.38], [0.61, 11.66, 9.38], [-1.13, 4.49, 10.44], [-3.72, 6.86, 10.44], [1.03, 9.47, 11.16], [-6.23, 5.68, 11.83], [-2.08, 1.89, 11.83], [-4.15, 3.79, 11.83], [-0.7, 7.58, 11.83], [-2.42, 5.68, 12.52], [-0.32, 10.7, 13.08], [2.38, 8.24, 13.08], [2.29, 10.85, 14.39], [-0.22, 8.09, 14.39], [3.11, 7.58, 14.39], [-1.04, 11.36, 14.39], [-0.89, 13.0, 14.39], [-4.66, 5.94, 14.39], [-1.96, 3.48, 14.39], [4.72, 7.88, 14.39], [2.38, 8.24, 15.7], [-0.32, 10.7, 15.7], [-2.42, 5.68, 16.25], [4.84, 9.47, 16.95], [-6.23, 5.68, 16.95], [-0.7, 7.58, 16.95], [-4.15, 3.79, 16.95], [1.03, 9.47, 17.65], [-3.77, 6.91, 18.2], [-1.07, 4.45, 18.2], [-1.17, 7.06, 19.52], [-3.68, 4.3, 19.52], [-1.04, 11.36, 19.52], [3.11, 7.58, 19.52], [3.27, 9.21, 19.52], [-0.51, 2.15, 19.52], [-6.11, 7.27, 19.52], [0.57, 11.67, 19.52], [-1.07, 4.45, 20.83], [-3.77, 6.91, 20.83], [1.06, 9.46, 21.4], [-6.22, 5.69, 22.06], [4.81, 9.48, 22.15], [2.79, 11.26, 22.15], [-0.68, 7.64, 22.16], [-2.4, 5.66, 22.79], [-0.28, 10.87, 23.24], [2.41, 8.1, 23.43], [2.13, 10.9, 24.75], [-0.21, 8.11, 24.68], [-4.48, 7.51, 24.57], [-1.11, 11.39, 24.57], [-1.07, 13.03, 24.72], [-4.64, 5.88, 24.42], [-2.06, 3.75, 24.82], [4.79, 7.92, 24.73], [2.4, 8.18, 26.05], [-0.41, 10.62, 25.79], [-2.57, 5.79, 26.58], [-3.07, 7.06, 43.61], [1.53, 12.12, 42.49], [-6.28, 7.71, 41.34], [1.5, 12.07, 39.02], [-6.32, 7.67, 37.92], [-3.07, 7.05, 36.82], [-6.33, 7.65, 34.49], [-3.09, 7.04, 33.39], [1.53, 12.1, 32.29], [-3.37, 7.21, 30.17], [-4.79, 4.43, 28.68], [-6.06, 7.75, 28.2], [1.08, 3.27, 43.61], [5.69, 8.33, 42.49], [-2.13, 3.92, 41.34], [5.65, 8.28, 39.02], [-2.17, 3.88, 37.92], [1.08, 3.26, 36.82], [-2.18, 3.86, 34.49], [1.06, 3.25, 33.39], [5.69, 8.31, 32.29], [0.7, 3.29, 29.63], [5.95, 7.68, 28.99], [-2.3, 2.16, 27.05], [-1.69, 12.74, 43.61], [-4.0, 10.22, 42.49], [3.4, 5.81, 41.34], [-4.03, 10.17, 39.02], [3.37, 5.77, 37.92], [-1.69, 12.73, 36.82], [3.35, 5.75, 34.49], [-1.71, 12.72, 33.39], [-4.0, 10.21, 32.29], [-1.52, 12.45, 30.18], [-4.14, 10.78, 28.67], [1.67, 5.51, 27.05], [2.46, 8.96, 43.61], [0.15, 6.43, 42.49], [-0.75, 9.6, 41.34], [0.12, 6.38, 39.02], [-0.79, 9.56, 37.92], [2.46, 8.94, 36.82], [-0.8, 9.54, 34.49], [2.44, 8.93, 33.39], [0.15, 6.42, 32.29], [2.53, 8.59, 29.69], [-0.5, 6.63, 28.99], [-0.71, 9.83, 28.2]], "relaxed_positions_A": [[-2.77, 9.47, 6.95], [1.38, 5.68, 6.95], [-8.14, 7.74, 6.79], [-5.01, 11.18, 6.79], [-6.58, 9.47, 7.48], [3.54, 7.18, 7.78], [-1.49, 11.76, 7.78], [-1.9, 14.6, 9.17], [-4.34, 11.92, 9.17], [-0.29, 3.73, 9.27], [-4.56, 7.63, 9.27], [-4.36, 9.25, 9.38], [-1.18, 9.68, 9.38], [1.45, 7.28, 9.38], [1.31, 4.08, 9.38], [-1.82, 12.07, 10.44], [3.88, 6.86, 10.44], [1.73, 1.89, 11.16], [1.38, 5.68, 11.83], [-2.77, 9.47, 11.83], [3.46, 3.79, 11.83], [0.0, 0.0, 11.83], [5.18, 5.68, 12.52], [0.38, 3.13, 13.08], [-5.23, 8.24, 13.08], [2.98, 3.27, 14.39], [-7.83, 8.09, 14.39], [-4.5, 7.58, 14.39], [-0.35, 3.79, 14.39], [-0.19, 5.42, 14.39], [2.95, 5.94, 14.39], [-2.66, 11.06, 14.39], [-2.89, 7.88, 14.39], [-5.23, 8.24, 15.7], [0.38, 3.13, 15.7], [5.18, 5.68, 16.25], [-2.77, 9.47, 16.95], [1.38, 5.68, 16.95], [0.0, 0.0, 16.95], [3.46, 3.79, 16.95], [1.73, 1.89, 17.65], [3.83, 6.91, 18.2], [-1.77, 12.03, 18.2], [6.44, 7.06, 19.52], [3.93, 4.3, 19.52], [-0.35, 3.79, 19.52], [-4.5, 7.58, 19.52], [-4.34, 9.21, 19.52], [-1.2, 9.73, 19.52], [1.5, 7.27, 19.52], [1.26, 4.1, 19.52], [-1.77, 12.03, 20.83], [3.83, 6.91, 20.83], [1.71, 1.92, 21.4], [1.39, 5.66, 22.15], [-2.77, 9.47, 22.06], [3.34, 3.8, 22.15], [-8.25, 7.62, 22.16], [5.15, 5.7, 22.78], [0.23, 3.14, 23.44], [-5.09, 8.3, 23.24], [-5.25, 10.69, 24.73], [0.49, 0.55, 24.66], [3.18, 7.53, 24.77], [-0.4, 3.86, 24.78], [-0.17, 5.5, 24.73], [3.22, 5.87, 24.81], [-2.71, 11.06, 24.4], [-2.84, 7.7, 24.68], [-5.28, 8.13, 25.8], [0.3, 3.15, 26.06], [-2.98, 13.12, 26.55], [4.84, 9.47, 6.95], [0.69, 13.26, 6.95], [-0.53, 7.74, 6.79], [2.6, 11.18, 6.79], [1.03, 9.47, 7.48], [-4.07, 7.18, 7.78], [-0.79, 4.18, 7.78], [-1.2, 7.02, 9.17], [-3.65, 4.34, 9.17], [-0.99, 11.31, 9.27], [3.05, 7.63, 9.27], [3.25, 9.25, 9.38], [-0.48, 2.11, 9.38], [-6.16, 7.28, 9.38], [0.61, 11.66, 9.38], [-1.13, 4.49, 10.44], [-3.72, 6.86, 10.44], [1.03, 9.47, 11.16], [-6.23, 5.68, 11.83], [-2.08, 1.89, 11.83], [-4.15, 3.79, 11.83], [-0.7, 7.58, 11.83], [-2.42, 5.68, 12.52], [-0.32, 10.7, 13.08], [2.38, 8.24, 13.08], [2.29, 10.85, 14.39], [-0.22, 8.09, 14.39], [3.11, 7.58, 14.39], [-1.04, 11.36, 14.39], [-0.89, 13.0, 14.39], [-4.66, 5.94, 14.39], [-1.96, 3.48, 14.39], [4.72, 7.88, 14.39], [2.38, 8.24, 15.7], [-0.32, 10.7, 15.7], [-2.42, 5.68, 16.25], [4.84, 9.47, 16.95], [-6.23, 5.68, 16.95], [-0.7, 7.58, 16.95], [-4.15, 3.79, 16.95], [1.03, 9.47, 17.65], [-3.77, 6.91, 18.2], [-1.07, 4.45, 18.2], [-1.17, 7.06, 19.52], [-3.68, 4.3, 19.52], [-1.04, 11.36, 19.52], [3.11, 7.58, 19.52], [3.27, 9.21, 19.52], [-0.51, 2.15, 19.52], [-6.11, 7.27, 19.52], [0.57, 11.67, 19.52], [-1.07, 4.45, 20.83], [-3.77, 6.91, 20.83], [1.06, 9.45, 21.39], [-6.23, 5.69, 22.06], [4.81, 9.47, 22.15], [2.78, 11.25, 22.15], [-0.66, 7.64, 22.16], [-2.4, 5.65, 22.78], [-0.27, 10.84, 23.24], [2.41, 8.09, 23.43], [2.13, 10.9, 24.72], [-0.2, 8.12, 24.66], [-4.47, 7.51, 24.55], [-1.11, 11.39, 24.55], [-1.08, 13.03, 24.67], [-4.65, 5.89, 24.4], [-2.06, 3.74, 24.81], [4.79, 7.92, 24.72], [2.41, 8.16, 26.05], [-0.41, 10.64, 25.8], [-2.57, 5.81, 26.56], [-3.09, 7.05, 43.61], [1.52, 12.1, 42.49], [-6.3, 7.7, 41.34], [1.49, 12.05, 39.02], [-6.33, 7.66, 37.92], [-3.09, 7.04, 36.82], [-6.35, 7.64, 34.49], [-3.1, 7.02, 33.39], [1.52, 12.09, 32.29], [-3.38, 7.21, 30.18], [-4.71, 4.41, 28.72], [-6.03, 7.82, 28.2], [1.07, 3.26, 43.61], [5.67, 8.32, 42.49], [-2.14, 3.91, 41.34], [5.64, 8.27, 39.02], [-2.18, 3.87, 37.92], [1.06, 3.25, 36.82], [-2.2, 3.85, 34.49], [1.05, 3.24, 33.39], [5.67, 8.3, 32.29], [0.58, 3.32, 29.61], [5.98, 7.69, 28.98], [-2.31, 2.14, 27.02], [-1.71, 12.73, 43.61], [-4.01, 10.21, 42.49], [3.39, 5.8, 41.34], [-4.04, 10.16, 39.02], [3.35, 5.76, 37.92], [-1.71, 12.72, 36.82], [3.34, 5.74, 34.49], [-1.72, 12.71, 33.39], [-4.01, 10.19, 32.29], [-1.53, 12.44, 30.18], [-4.17, 10.85, 28.71], [1.66, 5.48, 27.02], [2.45, 8.94, 43.61], [0.14, 6.42, 42.49], [-0.76, 9.59, 41.34], [0.11, 6.37, 39.02], [-0.8, 9.55, 37.92], [2.44, 8.93, 36.82], [-0.82, 9.53, 34.49], [2.43, 8.92, 33.39], [0.14, 6.41, 32.29], [2.56, 8.47, 29.65], [-0.5, 6.67, 28.98], [-0.65, 9.86, 28.2]], "largest_force_eV_per_A": 0.059}, "notes_on_the_results": {"warnings": ["The joined cell has rearranged, moving an atom of Rb in Rb₂Se by 1.9 Å, and another search could end elsewhere."]}, "run_times": ["structure search with the learned potential PET-MAD and D3 (192 atoms): 690 s on 16 vCPUs (AMD EPYC).", "r²SCAN+rVV10 potentials and edges of a bulk crystal in our DFT code, 2 runs (3 to 18 atoms): 5 to 9 s each on 16 vCPUs (AMD EPYC).", "HSE06 band edges of a bulk crystal in our DFT code, 2 runs (3 to 18 atoms): 5 to 22 s each on 16 vCPUs (AMD EPYC, Intel Xeon).", "r²SCAN+rVV10 relaxation of a slab in our DFT code, 7 runs (48 to 192 atoms): 24 to 476 s each on 16 vCPUs (AMD EPYC, Intel Xeon).", "r²SCAN+rVV10 single point of a slab in our DFT code, 7 runs (48 to 192 atoms): 18 to 191 s each on 16 vCPUs (AMD EPYC, Intel Xeon)."]}